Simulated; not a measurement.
{"material": "4H SiC(10-10) on Fd-3m ZnGa₂O₄(111)", "family": "junctions of semiconductors and insulators", "design": {"substrate": "ZnGa2O4", "film": "SiC 4H", "fit": 1}, "method": "One abrupt interface between two stoichiometric slabs in vacuum, at 0 K, with the film strained to the substrate. Indices are on the axes of each space group's standard setting. Each crystal was relaxed beforehand in r²SCAN+rVV10 in VASP. The learned potential PET-MAD ranked its faces and endings, and with D3 chose the arrangement, and but for magnetic metals and some other magnets set the film's thinning and inner displacements and each slab's far face, which DFT holds as they are. r²SCAN+rVV10 in our DFT code (PAW, 480 eV, dipole correction) relaxed up to 6 Å on each side of the interface, and the same atoms of each slab alone, for up to three pairs of endings. The values are those of the pair with the highest work of separation less the cost of its two cuts, which is the potential's less what the bare slabs gain in DFT. Band edges are those of the unstrained bulk crystals in HSE06, plus any spin–orbit shift from r²SCAN in VASP, lined up by the atoms' potentials in each slab's middle, and followed to the interface along any field there.", "check_against_measurements": {"summary": "The valence offsets were compared with published measurements on 103 pairs, whatever face was measured, and the conduction offsets on 40, many of them derived from measured gaps. They were 0.91 and 0.93 eV off (root mean square). Half of the valence offsets were within 0.38 eV, but 19 missed by over 1 eV, and the worst by 3.9 eV. Sorted afterwards, those with a face that is said to be made neutral by a partly filled plane, or with a warning of a field, did no better than predicting no change, and those with a gap of over 6 eV were about 1.2 eV off. The work and the dipole are unchecked. About a fifth of the library was added after this comparison: most of its magnets, ordered alloys and semimetals, every crystal of over 24 atoms, and those with Pr, Nd or a noble gas.", "properties": {"valence offset": {"bar": "missed, with a mean error in a change of 0.92 eV, against a bar of 0.35 and 1.76 for predicting no change", "least_change_taken_as_resolved": "0.95 eV"}, "conduction offset": {"bar": "missed, with a mean error in a change of 0.70 eV, against a bar of 0.35 and 1.42 for predicting no change", "least_change_taken_as_resolved": "0.95 eV"}}}, "known_limit": "Our DFT code often warns that a k-mesh, which is shifted off Γ, lacks the crystal's symmetry. For 107 bulk crystals with that warning, the HSE06 gaps were within 0.1 eV of VASP's. Its effect on the slabs is untested.", "warnings": ["Nothing tests how far the two crystals would react in time, or whether this interface could be grown. Other faces, endings or oxygen contents can give very different values."], "caution": "Some of these results are doubtful; see the notes after them.", "substrate": {"formula": "ZnGa2O4", "space_group": "Fd-3m", "lattice_lengths_A": [8.322, 8.322, 8.322], "face": "(111)", "cells_in_the_ending": 2, "outer_planes_before_relaxing": "Ga, Zn₂ at 0.6 Å, O₈ at 1.3 Å, Ga₆ at 2.4 Å", "on_the_relaxed_bare_face": "each element's outermost atom lies at a depth of 0.0 Å for Ga, 0.7 Å for Zn and 0.8 Å for O", "hse06_gap_eV": 4.42, "r2scan_rvv10_gap_without_spin_orbit_coupling_eV": 3.2, "spin_orbit_coupling_included": true, "bare_ionisation_energy_eV": 6.49, "bare_electron_affinity_eV": 2.07}, "film": {"formula": "SiC", "space_group": "P6_3mc (4H)", "lattice_lengths_A": [3.074, 3.074, 10.063], "face": "(10-10)", "cells_in_the_ending": 1, "outer_planes_before_relaxing": "SiC, Si₂C₂ at 0.9 Å, SiC at 1.8 Å, SiC at 2.7 Å", "on_the_relaxed_bare_face": "each element's outermost atom lies at a depth of 0.0 Å for C and 0.1 Å for Si", "note": "The lattice lengths are the unstrained crystal's, and the bare levels the strained film's.", "hse06_gap_eV": 3.14, "r2scan_rvv10_gap_without_spin_orbit_coupling_eV": 2.57, "spin_orbit_coupling_included": false, "bare_ionisation_energy_eV": 6.35, "bare_electron_affinity_eV": 3.21}, "fit": "2 cells of SiC(10-10) on 2 of ZnGa₂O₄(111), with [1-210] along [1-10], in 60.0 Å² and 224 atoms; the film is strained by +1.3% and −4.3% in the plane and +0.9% along its normal", "values": {"valence_offset_eV": 2.69, "conduction_offset_eV": 1.41, "work_of_separation_J_per_m2": 3.61, "shortest_distance_across_A": 1.62, "interface_dipole_eV": 2.55, "alignment": "staggered (type II), with the lower conduction edge in ZnGa₂O₄ and the higher valence edge in SiC"}, "standard_errors": {"valence_offset_eV": 0.17, "conduction_offset_eV": 0.17, "interface_dipole_eV": 0.17}, "definitions": {"valence_offset_eV": "The film's valence edge less the substrate's.", "conduction_offset_eV": "The film's conduction edge less the substrate's.", "work_of_separation_J_per_m2": "The energy to part the interface into two relaxed slabs, with the film still strained.", "shortest_distance_across_A": "The shortest distance between an atom of the substrate and one of the film.", "interface_dipole_eV": "How far joining raises the film's levels against the substrate's, from where a common vacuum level puts them.", "standard_errors": "Rough allowances for tied endings, a field in a slab, charge in r²SCAN's bands or a semimetal's gap on the k-mesh. They aren't statistical, and leave out the method's own error."}, "search": ["the learned potential PET-MAD, with D3's dispersion, relaxed 32 placings, and has a work of separation of 3.73 J/m² for this one", "ZnGa₂O₄(111) is made neutral by a partly filled outer plane, and ends, before relaxing and in 2 cells of its face, in Ga, Zn₂ at 0.6 Å, O₈ at 1.3 Å, Ga₆ at 2.4 Å", "SiC ends, before relaxing and in one cell of its face, in SiC, Si₂C₂ at 0.9 Å, SiC at 1.8 Å, SiC at 2.7 Å"], "other_endings": [], "bonding": "shortest distance across 1.62 Å (Si–O, the film's atom first); contacts within 1.17 times their covalent radii and 0.7 Å of both atoms' shortest: Si–O 5.0 per nm² at 1.62–1.74 Å, C–Ga 1.7 per nm² at 1.92 Å, C–Zn 5.0 per nm² at 2.02–2.15 Å, Si–Zn 1.7 per nm² at 2.65 Å", "structure": {"cell_A": [[-2.942, 5.096, 0.0], [-8.827, -5.096, 0.0], [0.0, 0.0, 51.2]], "symbols": "Ga Zn Zn O O O O O O O O Ga Ga Ga Ga Ga Ga O O O O O O O O Zn Zn Ga Ga Zn Zn O O O O O O O O Ga Ga Ga Ga Ga Ga O O O O O O O O Zn Zn Ga Ga Zn Zn O O O O O O O O Ga Ga Ga Ga Ga Ga O O O O O O O O Zn Zn Ga Ga Zn Zn O O O O O O O O Ga Ga Ga Ga Ga Ga O O O O O O O O Zn Zn Ga Si C Si Si C C Si C Si C Si Si C C Si C Si C Si Si C C Si C Si C Si Si C C Si C Si C Si Si C C Si C Si C Si Si C C Si C Si C Si Si C C Si C Si C Si Si C C Si C Si C Si Si C C Si C Si C Si Si C C Si C Si C Si Si C C Si C Si C Si Si C C Si C Si C Si Si C C Si C Si C Si Si C C Si C", "substrate_atoms": 112, "positions_from_the_learned_potential_A": [[-5.89, 3.39, 6.84], [-8.92, 1.65, 7.54], [-2.86, 1.74, 7.57], [-7.44, -2.47, 7.85], [-7.25, 2.6, 7.7], [-8.8, -0.12, 7.86], [-4.54, 2.58, 7.69], [-10.18, -2.48, 7.9], [-2.98, -0.13, 7.68], [-0.04, -0.02, 7.99], [-5.85, 0.02, 8.0], [-4.49, -0.83, 9.03], [-4.32, 4.3, 9.06], [-5.91, 1.62, 9.03], [-10.25, -0.83, 8.84], [-7.38, -0.87, 8.83], [-8.79, -3.37, 8.85], [-2.94, -1.69, 9.88], [-8.81, -1.69, 9.99], [-7.22, 0.8, 10.16], [-10.45, 0.76, 10.12], [-5.86, -1.56, 10.16], [-1.37, 0.77, 10.16], [-4.5, 0.8, 10.14], [-2.96, 3.53, 10.16], [-5.93, -3.42, 10.79], [-2.9, 1.72, 10.83], [-8.79, -5.08, 11.37], [-5.92, -0.02, 11.39], [-5.88, 3.4, 11.97], [-8.84, -1.7, 11.91], [-4.55, -0.77, 12.64], [-1.34, -0.77, 12.64], [-5.88, 1.54, 12.64], [-10.43, -0.77, 12.64], [-7.22, -0.77, 12.64], [-8.83, -3.55, 12.64], [-8.83, 1.7, 12.75], [-2.94, 1.7, 12.75], [-1.47, 0.85, 13.79], [-7.36, -4.25, 13.79], [-2.94, 3.4, 13.79], [-7.36, 0.85, 13.79], [-4.41, 0.85, 13.79], [-5.88, -1.7, 13.79], [-8.83, -5.1, 14.83], [-5.88, 0.0, 14.83], [-4.28, 2.47, 14.94], [-4.55, -2.63, 14.94], [-2.94, 0.16, 14.94], [-7.22, -2.63, 14.94], [-1.61, 2.47, 14.94], [-8.83, 0.16, 14.94], [-5.88, 3.4, 15.59], [-8.83, -1.7, 15.59], [-5.88, -3.4, 16.19], [-2.94, 1.7, 16.19], [-8.83, -5.1, 16.79], [-5.88, 0.0, 16.79], [-1.61, 0.93, 17.45], [-7.22, -4.17, 17.45], [-2.94, 3.24, 17.45], [-7.49, 0.93, 17.45], [-4.28, 0.93, 17.45], [-5.88, -1.85, 17.45], [-5.88, 3.4, 17.56], [-8.83, -1.7, 17.56], [-7.36, -2.55, 18.59], [-4.41, -2.55, 18.59], [-8.83, 0.0, 18.59], [-4.41, 2.55, 18.59], [-1.47, 2.55, 18.59], [-2.94, -0.0, 18.59], [-5.88, -3.4, 19.63], [-2.94, 1.7, 19.63], [-10.16, -0.93, 19.74], [-1.61, -0.93, 19.74], [-8.83, -3.24, 19.74], [-4.28, -0.93, 19.74], [-7.49, -0.93, 19.74], [-5.88, 1.85, 19.74], [-2.94, 5.1, 20.39], [-5.89, -0.0, 20.31], [-2.91, -1.68, 20.96], [-8.84, -1.71, 20.99], [-5.94, -3.43, 21.57], [-2.97, 1.68, 21.56], [-7.55, -2.54, 22.28], [-4.32, -2.49, 22.12], [-8.91, -0.17, 22.28], [-4.51, 2.66, 22.23], [-10.21, -2.5, 22.3], [-2.89, -0.14, 22.23], [-8.8, -5.08, 22.65], [-5.98, -0.05, 22.26], [-4.44, -0.91, 23.24], [-4.46, 4.22, 23.51], [-5.96, 1.7, 23.24], [-10.27, -0.94, 23.49], [-7.39, -0.87, 23.36], [-8.9, -3.32, 23.49], [-3.0, -1.73, 24.29], [-8.79, -1.68, 24.46], [-7.24, 0.77, 24.47], [-9.9, 1.08, 25.75], [-5.89, -1.56, 24.47], [-1.21, 0.92, 24.8], [-4.7, 0.68, 24.26], [-2.76, 3.6, 24.8], [-5.27, -3.04, 25.6], [-3.33, 1.47, 25.14], [-5.92, -0.02, 25.57], [-5.84, -1.67, 44.25], [-7.31, -2.52, 44.36], [-8.74, -1.64, 43.7], [-4.22, 0.96, 43.41], [-10.29, -2.54, 43.45], [-5.81, 0.04, 43.65], [-1.26, 0.97, 42.67], [-2.93, 0.01, 42.58], [-5.03, -2.91, 41.74], [-6.63, -3.83, 41.79], [-7.93, -2.88, 40.88], [-3.51, -0.33, 40.81], [-0.74, 1.27, 40.84], [-5.14, -1.27, 40.88], [-2.02, 2.23, 39.94], [-3.69, 1.27, 39.91], [-5.73, -1.61, 39.09], [-7.37, -2.56, 39.1], [-8.67, -1.61, 38.18], [-4.26, 0.94, 38.15], [-1.48, 2.54, 38.17], [-5.9, -0.0, 38.16], [-1.31, 0.94, 37.24], [-2.96, -0.01, 37.23], [-4.99, -2.88, 36.4], [-6.64, -3.83, 36.41], [-7.93, -2.88, 35.49], [-3.52, -0.33, 35.47], [-0.75, 1.27, 35.48], [-5.16, -1.28, 35.48], [-2.05, 2.22, 34.56], [-3.69, 1.27, 34.54], [-5.73, -1.61, 33.71], [-7.37, -2.56, 33.73], [-8.67, -1.61, 32.8], [-4.26, 0.94, 32.78], [-1.48, 2.54, 32.79], [-5.9, -0.0, 32.79], [-1.31, 0.94, 31.87], [-2.96, -0.01, 31.86], [-7.92, 2.22, 31.02], [-6.63, -3.83, 31.03], [-7.93, -2.89, 30.12], [-3.51, -0.36, 30.11], [-0.73, 1.27, 30.08], [-5.17, -1.28, 30.1], [-2.06, 2.21, 29.2], [-3.67, 1.28, 29.3], [-5.67, -1.61, 28.3], [-7.34, -2.57, 28.3], [-10.18, 0.92, 27.33], [-5.76, 3.47, 27.29], [-2.94, 5.09, 27.41], [-7.38, 2.53, 27.38], [-1.34, 0.86, 26.53], [-2.92, 0.06, 26.7], [-7.31, 0.88, 44.25], [-8.78, 0.03, 44.36], [-7.27, -4.19, 43.7], [-5.69, 3.51, 43.41], [-8.82, -5.09, 43.45], [-4.34, -2.5, 43.65], [-2.73, 3.52, 42.67], [-4.4, 2.55, 42.58], [-6.5, -0.36, 41.74], [-8.1, -1.28, 41.79], [-9.41, -0.33, 40.88], [-4.98, 2.22, 40.81], [-2.21, 3.82, 40.84], [-6.61, 1.28, 40.88], [-3.5, 4.78, 39.94], [-2.21, -1.28, 39.91], [-7.2, 0.94, 39.09], [-8.84, -0.01, 39.1], [-7.2, -4.16, 38.18], [-2.79, -1.61, 38.15], [-0.01, -0.0, 38.17], [-4.42, -2.55, 38.16], [-2.78, 3.49, 37.24], [-4.43, 2.54, 37.23], [-6.46, -0.33, 36.4], [-8.11, -1.28, 36.41], [-9.41, -0.33, 35.49], [-4.99, 2.22, 35.47], [-2.22, 3.82, 35.48], [-6.63, 1.27, 35.48], [-0.58, -0.33, 34.56], [-2.22, -1.28, 34.54], [-7.2, 0.94, 33.71], [-8.84, -0.01, 33.73], [-7.2, -4.16, 32.8], [-2.79, -1.61, 32.78], [-0.01, -0.0, 32.79], [-4.42, -2.55, 32.79], [-2.78, 3.49, 31.87], [-4.43, 2.54, 31.86], [-6.45, -0.33, 31.02], [-8.11, -1.29, 31.02], [-9.41, -0.32, 30.12], [-5.0, 2.23, 30.11], [-2.21, 3.83, 30.08], [-6.64, 1.26, 30.1], [-0.62, -0.36, 29.17], [-5.19, 3.8, 29.18], [-7.17, 0.98, 28.3], [-8.84, 0.02, 28.3], [-8.75, -1.66, 27.69], [-4.2, 0.97, 27.57], [-10.27, -2.53, 27.31], [-5.84, 0.03, 27.49], [-2.87, 3.5, 26.52], [-4.35, 2.53, 26.7]], "relaxed_positions_A": [[-5.89, 3.39, 6.84], [-8.92, 1.65, 7.54], [-2.86, 1.74, 7.57], [-7.44, -2.47, 7.85], [-7.25, 2.6, 7.7], [-8.8, -0.12, 7.86], [-4.54, 2.58, 7.69], [-10.18, -2.48, 7.9], [-2.98, -0.13, 7.68], [-0.04, -0.02, 7.99], [-5.85, 0.02, 8.0], [-4.49, -0.83, 9.03], [-4.32, 4.3, 9.06], [-5.91, 1.62, 9.03], [-10.25, -0.83, 8.84], [-7.38, -0.87, 8.83], [-8.79, -3.37, 8.85], [-2.94, -1.69, 9.88], [-8.81, -1.69, 9.99], [-7.22, 0.8, 10.16], [-10.45, 0.76, 10.12], [-5.86, -1.56, 10.16], [-1.37, 0.77, 10.16], [-4.5, 0.8, 10.14], [-2.96, 3.53, 10.16], [-5.93, -3.42, 10.79], [-2.9, 1.72, 10.83], [-8.79, -5.08, 11.37], [-5.92, -0.02, 11.39], [-5.88, 3.4, 11.97], [-8.84, -1.7, 11.91], [-4.55, -0.77, 12.64], [-1.34, -0.77, 12.64], [-5.88, 1.54, 12.64], [-10.43, -0.77, 12.64], [-7.22, -0.77, 12.64], [-8.83, -3.55, 12.64], [-8.83, 1.7, 12.75], [-2.94, 1.7, 12.75], [-1.47, 0.85, 13.79], [-7.36, -4.25, 13.79], [-2.94, 3.4, 13.79], [-7.36, 0.85, 13.79], [-4.41, 0.85, 13.79], [-5.88, -1.7, 13.79], [-8.83, -5.1, 14.83], [-5.88, 0.0, 14.83], [-4.28, 2.47, 14.94], [-4.55, -2.63, 14.94], [-2.94, 0.16, 14.94], [-7.22, -2.63, 14.94], [-1.61, 2.47, 14.94], [-8.83, 0.16, 14.94], [-5.88, 3.4, 15.59], [-8.83, -1.7, 15.59], [-5.88, -3.4, 16.19], [-2.94, 1.7, 16.19], [-8.83, -5.1, 16.79], [-5.88, 0.0, 16.79], [-1.61, 0.93, 17.45], [-7.22, -4.17, 17.45], [-2.94, 3.24, 17.45], [-7.49, 0.93, 17.45], [-4.28, 0.93, 17.45], [-5.88, -1.85, 17.45], [-5.88, 3.4, 17.56], [-8.83, -1.7, 17.56], [-7.36, -2.55, 18.59], [-4.41, -2.55, 18.59], [-8.83, 0.0, 18.59], [-4.41, 2.55, 18.59], [-1.47, 2.55, 18.59], [-2.94, 0.0, 18.59], [-5.88, -3.4, 19.63], [-2.94, 1.7, 19.63], [-10.16, -0.93, 19.74], [-1.61, -0.93, 19.74], [-8.83, -3.24, 19.74], [-4.28, -0.93, 19.74], [-7.49, -0.93, 19.74], [-5.88, 1.85, 19.74], [-2.94, 5.1, 20.43], [-5.89, -0.0, 20.32], [-2.91, -1.68, 20.97], [-8.84, -1.71, 21.0], [-5.94, -3.43, 21.57], [-2.97, 1.68, 21.57], [-7.55, -2.54, 22.28], [-4.31, -2.49, 22.12], [-8.92, -0.17, 22.28], [-4.51, 2.66, 22.23], [-10.21, -2.5, 22.31], [-2.89, -0.14, 22.23], [-8.8, -5.08, 22.63], [-5.98, -0.05, 22.25], [-4.45, -0.92, 23.25], [-4.46, 4.22, 23.53], [-5.96, 1.7, 23.25], [-10.27, -0.94, 23.5], [-7.4, -0.87, 23.36], [-8.89, -3.33, 23.5], [-3.01, -1.74, 24.28], [-8.79, -1.68, 24.46], [-7.24, 0.77, 24.46], [-9.91, 1.07, 25.73], [-5.89, -1.56, 24.46], [-1.21, 0.9, 24.79], [-4.7, 0.68, 24.26], [-2.77, 3.6, 24.79], [-5.27, -3.04, 25.61], [-3.32, 1.48, 25.13], [-5.93, -0.03, 25.57], [-5.84, -1.67, 44.25], [-7.31, -2.52, 44.36], [-8.74, -1.65, 43.7], [-4.22, 0.96, 43.41], [-10.29, -2.54, 43.45], [-5.81, 0.04, 43.65], [-1.26, 0.97, 42.67], [-2.93, 0.0, 42.58], [-5.03, -2.91, 41.74], [-6.63, -3.83, 41.79], [-7.93, -2.88, 40.88], [-3.51, -0.33, 40.8], [-0.74, 1.27, 40.83], [-5.14, -1.27, 40.87], [-2.02, 2.23, 39.93], [-3.69, 1.27, 39.91], [-5.73, -1.61, 39.09], [-7.37, -2.56, 39.1], [-8.67, -1.61, 38.18], [-4.26, 0.94, 38.15], [-1.48, 2.54, 38.16], [-5.9, -0.01, 38.16], [-1.31, 0.94, 37.24], [-2.96, -0.01, 37.23], [-4.99, -2.88, 36.4], [-6.64, -3.83, 36.41], [-7.94, -2.88, 35.49], [-3.52, -0.34, 35.46], [-0.75, 1.27, 35.48], [-5.16, -1.28, 35.48], [-2.05, 2.21, 34.56], [-3.7, 1.26, 34.54], [-5.73, -1.61, 33.71], [-7.37, -2.56, 33.73], [-8.67, -1.61, 32.8], [-4.26, 0.94, 32.78], [-1.48, 2.54, 32.79], [-5.9, -0.01, 32.79], [-1.31, 0.94, 31.87], [-2.96, -0.01, 31.85], [-7.92, 2.22, 31.02], [-6.63, -3.83, 31.02], [-7.93, -2.89, 30.11], [-3.52, -0.35, 30.11], [-0.74, 1.27, 30.08], [-5.17, -1.29, 30.1], [-2.06, 2.21, 29.19], [-3.68, 1.27, 29.3], [-5.68, -1.61, 28.3], [-7.35, -2.57, 28.28], [-10.18, 0.92, 27.32], [-5.76, 3.47, 27.3], [-2.95, 5.09, 27.41], [-7.38, 2.54, 27.39], [-1.34, 0.87, 26.53], [-2.93, 0.06, 26.69], [-7.31, 0.87, 44.25], [-8.78, 0.03, 44.36], [-7.27, -4.19, 43.7], [-5.7, 3.5, 43.41], [-8.82, -5.09, 43.45], [-4.34, -2.51, 43.65], [-2.73, 3.52, 42.67], [-4.4, 2.55, 42.58], [-6.5, -0.36, 41.74], [-8.11, -1.28, 41.79], [-9.41, -0.34, 40.88], [-4.98, 2.22, 40.8], [-2.21, 3.82, 40.83], [-6.61, 1.28, 40.87], [-3.5, 4.77, 39.93], [-2.21, -1.28, 39.91], [-7.2, 0.94, 39.09], [-8.84, -0.01, 39.1], [-7.2, -4.16, 38.18], [-2.79, -1.61, 38.15], [-0.01, -0.01, 38.16], [-4.43, -2.55, 38.16], [-2.79, 3.49, 37.24], [-4.43, 2.54, 37.23], [-6.46, -0.33, 36.4], [-8.11, -1.28, 36.41], [-9.41, -0.34, 35.49], [-4.99, 2.21, 35.46], [-2.22, 3.82, 35.48], [-6.63, 1.27, 35.48], [-0.58, -0.33, 34.56], [-2.22, -1.28, 34.54], [-7.2, 0.94, 33.71], [-8.84, -0.01, 33.73], [-7.2, -4.16, 32.8], [-2.79, -1.61, 32.78], [-0.01, -0.01, 32.79], [-4.43, -2.55, 32.79], [-2.79, 3.49, 31.87], [-4.43, 2.54, 31.85], [-6.46, -0.33, 31.01], [-8.11, -1.29, 31.02], [-9.41, -0.33, 30.11], [-5.01, 2.23, 30.11], [-2.22, 3.82, 30.08], [-6.64, 1.26, 30.1], [-0.62, -0.36, 29.17], [-5.19, 3.8, 29.17], [-7.18, 0.98, 28.3], [-8.84, 0.02, 28.28], [-8.74, -1.65, 27.65], [-4.2, 0.97, 27.57], [-10.27, -2.53, 27.3], [-5.83, 0.03, 27.49], [-2.86, 3.5, 26.53], [-4.35, 2.53, 26.69]], "largest_force_eV_per_A": 0.022}, "notes_on_the_results": {"warnings": ["The slab of ZnGa₂O₄ carries a field, by which its levels are put 1.16 eV lower at the interface than in its middle. The values are less sure for that.", "Alone, the slab of ZnGa₂O₄ has states deep in its gap, as a face that isn't fully reconstructed does. Its bare levels, the dipole and the work may therefore be far from a real surface's, and so may the line-up where the crystals hardly bond.", "Alone, the slab of SiC has states deep in its gap, as a face that isn't fully reconstructed does. Its bare levels, the dipole and the work may therefore be far from a real surface's, and so may the line-up where the crystals hardly bond.", "The joined cell has next to no gap in r²SCAN, so the offsets depend on how the states there are filled.", "The joined cell has rearranged, moving an atom of O in ZnGa₂O₄ by 1.3 Å, and another search could end elsewhere.", "The crystals have begun to react or mix, and the values include that. These atoms have lost at least half of their shortest bonds to their own crystal, and are bonded to the other: 1 O of ZnGa₂O₄ (from Ga to Si)."]}, "run_times": ["structure search with the learned potential PET-MAD and D3 (224 atoms): 619 s on 16 vCPUs (Intel Xeon).", "r²SCAN+rVV10 potentials and edges of a bulk crystal in our DFT code, 2 runs (8 to 14 atoms): 4 to 9 s each on 16 vCPUs (AMD EPYC).", "HSE06 band edges of a bulk crystal in our DFT code, 2 runs (8 to 14 atoms): 6 to 18 s each on 16 vCPUs (AMD EPYC, Intel Xeon).", "r²SCAN+rVV10 relaxation of a slab in our DFT code, 3 runs (112 to 224 atoms): 138 to 689 s each on 16 vCPUs (AMD EPYC).", "r²SCAN+rVV10 single point of a slab in our DFT code, 3 runs (112 to 224 atoms): 72 to 201 s each on 16 vCPUs (AMD EPYC, Intel Xeon)."]}